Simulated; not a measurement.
{"formula": "Li7MnN4", "space_group": "P4_2/nmc", "property": "orbital make-up of the electronic states", "method": {"name": "r²SCAN, with Löwdin's projections of the states", "program": "our DFT code", "known_error": "In our tests on 61 crystals, our DFT code and VASP agreed within 0.05 eV on a centre and 1 point on a share nine times in ten, but another choice of orbitals often changes a share by 10 to 60% of itself, and typically moves a centre by 0.1 eV, or by 0.3 for an early metal's d and 0.7 for a metal's p."}, "notes": ["Our DFT code projects the states on free atoms' orbitals, made orthogonal by Löwdin's method, and our own script averages over energy, so counts and shares are approximate.", "A shell's centre is the mean energy of the middle 80% of its filled states, over all its element's atoms, and its marks are the means around their 10% and 90% points. Its count includes its share of the bonds, so a formally empty shell has one too.", "What a shell has below the lowest energy that is counted, as in the 2s bands of N, O and F, is left out, so its count can be short.", "Energies are from the valence-band top, and states are counted down to −12 eV. A shell may have gaps between its marks, so its centre is a mean and needn't be a level. Weight in a distant band can pull a mark far out, and the centre too.", "The shares of the highest filled and the lowest empty state are means over any states that are degenerate with them. Those within 0.3 eV can differ, since a flatter band nearby can outweigh that state.", "The rest of the states lies in shells that aren't named, such as most elements' outer s, or in no orbital, as between the atoms. Most metals' empty p shells aren't projected on, so their neighbours' counts and shares take in part of that weight.", "The remaining notes are on the crystal's structure and ground state.", "r²SCAN can choose the wrong magnetic order, or give one to a crystal that really has none."], "caution": "The crystal's structure or ground state is in some doubt; see the notes after the results.", "structure": {"origin_choice": 2, "cell": {"a": 6.67, "c": 4.807}, "sites": [["Li", "2a", 0.75, 0.25, 0.75], ["Li", "4d", 0.25, 0.25, 0.1539], ["Li", "8f", 0.0121, 0.9879, 0.25], ["Mn", "2b", 0.75, 0.25, 0.25], ["N", "8g", 0.25, 0.5257, 0.9591]], "relaxed_in": "r²SCAN", "starting_structure": "a guess, made by putting other elements into another crystal's structure, and relaxing or resizing it with learned potentials"}, "values": {"filled_shells": {"Mn 3d": {"electrons_per_atom": 5.1, "centre_eV": -4.03, "lower_mark_eV": -5.1, "upper_mark_eV": -0.7}, "N 2p": {"electrons_per_atom": 4.6, "centre_eV": -3.22, "lower_mark_eV": -4.8, "upper_mark_eV": -1.5}}, "shares_within_0.3_eV_of_the_valence_band_top_percent": {"N 2p": 57, "Mn 3d": 37, "the rest": 5}, "shares_within_0.3_eV_of_the_conduction_band_bottom_percent": {"Mn 3d": 45, "N 2p": 38, "the rest": 17}, "shares_of_the_highest_filled_state_percent": {"N 2p": 62, "Mn 3d": 34, "the rest": 3}, "shares_of_the_lowest_empty_state_percent": {"Mn 3d": 46, "N 2p": 34, "the rest": 20}}, "ground_state": {"method": "r²SCAN", "program": "our DFT code", "energy_above_hull_meV_per_atom": 0, "magnetic_order": "antiferromagnetic"}, "notes_on_the_results": {"notes": ["The remaining notes are on the crystal's structure and ground state.", "Without a U, the gap in r²SCAN of a compound with moments on an open d shell can be several times too narrow."]}, "run_times": {"this_property": ["Our DFT code, r²SCAN single point with density of states (48 atoms, 48 k-points, 486-point k-mesh for the density of states, spin-polarised): 2.5 min on 16 vCPUs (Intel Xeon)."]}}